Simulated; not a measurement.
{"property": "nucleation of a metal on a surface: a small cluster, flat against heaped", "metal": "In", "atoms": 4, "substrate": "bare θ-TaN(0001), ending in Ta", "series": ["In clusters on bare θ-TaN(0001), ending in Ta, by the number of atoms", "Clusters of 4 atoms on bare θ-TaN(0001), ending in Ta, by the metal", "Clusters of 4 In atoms, by the substrate"], "slab": "The slab was cut from the bulk crystal, with 7 atomic layers, and Ta outermost on both sides. The lowest 3 are held at the bulk's places. Its cell has 84 atoms. θ-TaN has the structure of WC, and isn't the usual hexagonal phase, ε. Barrier films are mostly cubic or amorphous.", "method": "Plane-wave PAW DFT, with a dipole correction, a 3×3 k-mesh and 0.15 eV of Gaussian smearing, from which the energies are extrapolated to none. PBEsol (cutoff 510 eV) chose the structures. r²SCAN+rVV10 (510 eV) and RPBE (510 eV) relaxed those again wherever they give a value, with no wider search. All are on r²SCAN+rVV10's lattice. In the DFT code each final energy had a search for lower electronic states with collinear spins, which doesn't try every magnetic order. There is no spin–orbit, zero-point or thermal term, and no vibrations were calculated. The free atom is in each method's lowest state, which needn't be the real atom's.", "search": "The learned potentials PET-MAD-S v1.6.0 and PET-OMat-S v1.0.0 (with D3) and a third one relaxed 450 random, grown and altered starts, and any that split or came within 4.3 Å of its periodic image was dropped. PBEsol at 450 eV on a 2×2 k-mesh shifted off Γ began to relax 18 of their low structures, and went on with 6, of which 3 had the full settings. A potential also chose some of the relaxations' steps, but every structure here ends on DFT's own forces (at most 0.06 eV/Å, or 0.08 in the other relaxed methods).", "definitions": "A cluster is heaped if an atom sits on top of others, or stands over 1.2 Å above one and clearly further from the slab, so an upright one counts. Any other is called flat, and can be tilted, puckered or even three-dimensional. Either may be a saddle. One under which a bond of the slab has parted counts apart, as reacted. Reactions, alloying and defects weren't searched for. But for their difference, the energies are of the lower of flat and heaped, and a positive binding is a gain.", "known_errors": "This method missed our own marks against measurements. In r²SCAN+rVV10, dimers' binding on metals had a median error of 47% (0.09 eV; always guessing the measured median gives 34%), too strong in 6 of 14, with the right sign in 10 of 11 changes over 0.1 eV. Lone atoms' binding, nearly all on metals, had a median error of 26% (0.53 eV; always guessing the measured median gives 15%), too strong in 21 of 26, with the right sign in 48 of 62 changes over 0.1 eV. Whether the flat cluster of six is the lower gave the observed wetting in 50 of 59 pairs, and wrongly said 'wets' in 9 and 'does not wet' in 0, while guessing that metals alone are wetted gets 50. No nitride, silica or passivated face was among these. A search of twice the effort from another seed, on 25 random pairs of this sort, ended over 0.1 eV lower for 8 of 129 structures and as much higher for 1 (by at most 1.2 eV, or 11% of that one's binding against free atoms). It found 6 forms that the first hadn't, and missed 3. With a denser mesh (and a metal one layer thicker) or a wider sheet, the binding per atom of 12 clusters of four against free atoms moved by at most 0.09 eV (2%). Heaped less flat moved by at most 0.11 eV (10% of its mean size), but for one case whose new search missed the lowest heap, by 2.0 eV.", "doubts": ["Some of these results are doubtful; see the notes after them."], "energies_eV": {"heaped less flat, for the whole cluster (positive if flat is lower)": {"PBEsol": 1.44, "r²SCAN+rVV10": 1.64, "RPBE": 1.1}, "binding per atom, against lone adatoms": {"PBEsol": 0.35, "r²SCAN+rVV10": 0.25, "RPBE": 0.22}, "binding of the last atom, against a lone adatom": {"PBEsol": 0.47, "r²SCAN+rVV10": 0.41, "RPBE": 0.32}, "binding per atom, against free atoms": {"PBEsol": 3.68, "r²SCAN+rVV10": 3.73, "RPBE": 2.87}, "binding against two clusters, of 2 and 2 atoms": {"PBEsol": 0.72, "r²SCAN+rVV10": 0.76, "RPBE": 0.54}}, "agreement_on_the_sign": {"heaped less flat, for the whole cluster (positive if flat is lower)": "all 3 methods agree", "binding per atom, against lone adatoms": "all 3 methods agree"}, "structures_in_PBEsol": {"surface_cell_ang": [[10.15, 0.0], [-5.07, 8.79]], "flat": {"shape": "a line", "raised_atoms": 0, "distances_between_neighbours_ang": [2.92, 2.94, 2.95], "each_atom's_nearest_in_the_slab_ang": ["Ta 2.85, Ta 2.90", "Ta 2.89, Ta 2.90", "Ta 2.89, Ta 2.91", "Ta 2.90, Ta 2.92, Ta 3.05"], "heights_over_the_clean_slab's_highest_atom_but_H_ang": [2.44, 2.48, 2.49, 2.42], "largest_move_of_a_slab_atom_but_H_ang": 0.04, "bader_charge_e": -0.24, "atoms'_Hirshfeld_moments_muB": [0.0, 0.0, 0.0, 0.0], "moment_of_the_cell_muB": 0.0, "work_function_eV": 4.48, "binding_within_the_cluster_lifted_off_and_frozen_eV": 4.57, "binding_of_that_frozen_cluster_to_the_slab_eV": 10.15, "distance_to_its_periodic_image_ang": 4.4, "atoms_from_its_middle_ang": ["In 3.96 -1.94 -0.01", "In 1.30 -0.66 0.02", "In -1.26 0.76 0.03", "In -3.99 1.83 -0.04"], "nearest_slab_atoms_ang": ["Ta 5.18 -2.71 -2.47", "Ta 0.11 0.26 -2.46", "Ta 2.61 -1.24 -2.48", "Ta -2.43 1.70 -2.47", "Ta -4.98 3.16 -2.45", "Ta -4.97 0.20 -2.43", "Ta -2.44 -1.22 -2.45"]}, "heaped": {"shape": "three-dimensional", "raised_atoms": 1, "distances_between_neighbours_ang": [3.0, 3.0, 3.0, 3.28, 3.28, 3.28], "each_atom's_nearest_in_the_slab_ang": ["Ta 2.95, Ta 2.95, Ta 3.09", "Ta 2.95, Ta 2.95, Ta 3.09", "Ta 2.95, Ta 2.95, Ta 3.09", "Ta 4.76"], "heights_over_the_clean_slab's_highest_atom_but_H_ang": [2.45, 2.45, 2.45, 4.78], "largest_move_of_a_slab_atom_but_H_ang": 0.03, "bader_charge_e": -0.18, "atoms'_Hirshfeld_moments_muB": [0.0, 0.0, 0.0, 0.0], "moment_of_the_cell_muB": 0.0, "work_function_eV": 4.49, "binding_within_the_cluster_lifted_off_and_frozen_eV": 4.99, "binding_of_that_frozen_cluster_to_the_slab_eV": 8.28, "distance_to_its_periodic_image_ang": 7.5, "atoms_from_its_middle_ang": ["In 0.95 1.64 -0.58", "In -1.89 0.00 -0.58", "In 0.95 -1.64 -0.58", "In 0.00 0.00 1.75"], "nearest_slab_atoms_ang": ["Ta 2.57 -1.45 -3.04", "Ta -2.53 1.50 -3.04", "Ta -0.03 2.94 -3.04", "Ta 2.56 1.44 -3.04", "Ta -2.53 -1.50 -3.04", "Ta -0.03 -2.95 -3.04", "Ta 0.00 0.00 -3.02"]}}, "lone_adatom": {"binding_against_the_free_atom_eV": {"PBEsol": 3.33, "r²SCAN+rVV10": 3.48, "RPBE": 2.65}, "in_PBEsol": {"each_atom's_nearest_in_the_slab_ang": ["Ta 2.93, Ta 2.93, Ta 2.93"], "heights_over_the_clean_slab's_highest_atom_but_H_ang": [2.36], "largest_move_of_a_slab_atom_but_H_ang": 0.03, "bader_charge_e": 0.03, "atoms'_Hirshfeld_moments_muB": [0.0], "moment_of_the_cell_muB": 0.0, "work_function_eV": 4.7}}, "free_atom's_unpaired_electrons": {"PBEsol": 1.0, "r²SCAN+rVV10": 1.0, "RPBE": 1.0}, "clean_slab_in_PBEsol": {"work_function_eV": 5.13}, "other_runs": "Those of the lone adatom, the clean slab and the other references are in this pair's record of two atoms, and each smaller cluster's in its own.", "notes_on_the_results": {"doubts": ["With 4 In a learned potential gave a lower structure that came too near its periodic image, such as an endless chain, so a larger cell may hold a lower and longer shape.", "The program questioned the state or energy of the lone adatom in r²SCAN+rVV10 (unconfirmed_state), the flat cluster of 3 in r²SCAN+rVV10 (unconfirmed_state), the heaped cluster in r²SCAN+rVV10 (unconfirmed_state) and the clean slab in r²SCAN+rVV10 (lower_energy_magnetic_state, unconfirmed_state).", "The clean slab is magnetic in r²SCAN+rVV10, which may be an artefact, and the energies there include whatever of that magnetism the metal quenches."]}, "run_times": ["relaxations with a learned potential, and not DFT, 5 runs (88 atoms): 1 to 16 s each on one shared H100.", "search for a cluster's structures on the learned potential PET-MAD-S v1.6.0 (88 atoms): 505 s on 8 vCPUs (AMD EPYC).", "search for a cluster's structures on the learned potential PET-OMat-S v1.0.0 (88 atoms): 351 s on 8 vCPUs (AMD EPYC).", "PBEsol points of a first look at a cluster, in the DFT code, 8 runs (88 atoms): 75 to 288 s each on 8 vCPUs (AMD EPYC, AMD EPYC 9755, Intel Xeon).", "PBEsol points of a first look at a cluster (first steps chosen on PET-OMat-S v1.0.0, corrected to them), in the DFT code, 4 runs (88 atoms): 96 to 180 s each on 8 vCPUs (AMD EPYC, AMD EPYC 9755).", "PBEsol points of a first look at a cluster (first steps chosen on PET-MAD-S v1.6.0, corrected to them), in the DFT code, 6 runs (88 atoms): 94 to 306 s each on 8 vCPUs (AMD EPYC 9755, Intel Xeon).", "PBEsol points that relax a cluster (first steps chosen on PET-OMat-S v1.0.0, corrected to them), in the DFT code, 2 runs (88 atoms): 131 to 223 s each on 8 vCPUs (AMD EPYC).", "PBEsol points that relax a cluster (first steps chosen on PET-MAD-S v1.6.0, corrected to them), in the DFT code (88 atoms): 188 s on 8 vCPUs (AMD EPYC).", "PBEsol points that relax a cluster, in the DFT code (88 atoms): 478 s on 8 vCPUs (Intel Xeon).", "PBEsol points that relax a cluster, with the search for lower states (first steps chosen on PET-OMat-S v1.0.0, corrected to them), in the DFT code (88 atoms): 675 s on 16 vCPUs (Intel Xeon).", "PBEsol points that relax a cluster, with the search for lower states, in the DFT code, 2 runs (88 atoms): 652 to 694 s each on 16 vCPUs (AMD EPYC, Intel Xeon).", "r²SCAN+rVV10 points that relax a cluster, with the search for lower states (first steps chosen on PET-OMat-S v1.0.0, corrected to them), in the DFT code (88 atoms): 4,993 s on 16 vCPUs (AMD EPYC).", "RPBE points that relax a cluster, with the search for lower states (first steps chosen on PET-OMat-S v1.0.0, corrected to them), in the DFT code (88 atoms): 1,352 s on 16 vCPUs (AMD EPYC).", "PBEsol single points of a cluster lifted off its slab, with the search for lower states, in the DFT code, 2 runs (4 atoms): 18 to 34 s each on 8 vCPUs (AMD EPYC 9755).", "r²SCAN+rVV10 points that relax a cluster, with the search for lower states, in the DFT code (88 atoms): 6,875 s on 16 vCPUs (AMD EPYC 9755).", "RPBE points that relax a cluster, with the search for lower states, in the DFT code (88 atoms): 870 s on 16 vCPUs (AMD EPYC)."]}